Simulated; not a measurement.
{"title": "H dissolved in TaC, between its sites and at its vacancies", "series": ["H in conducting carbides, at vacancies", "H in conducting carbides, between the sites", "Light impurities in TaC, at C vacancies", "Light impurities in TaC, at Ta vacancies", "Light impurities in TaC, between the sites"], "method": "Plane-wave PAW DFT in VASP 6.6.1, in a neutral periodic cell of the ideal crystal, of fixed size, with no spin–orbit coupling. The supercells have no spin, though PBEsol tested the guest's main structures for a moment. The learned potentials PET-OMat-S 1.0 and PET-MAD-S 1.6 proposed structures and shaped the optimiser's steps, and give none of the values. r²SCAN relaxed them with quicker settings: a coarse 2×2×2 k-mesh, a smearing of 0.2 eV, a cutoff of 400 eV, and softer PAW datasets, some with fewer semicore shells. Those also gave the guest's force constants, by central differences with the host held still. Its final energies are single points at 500 eV, with the recommended or harder datasets, on a 5×5×5 mesh in the coarse mesh's density (Harris's energy), extrapolated from a smearing of 0.1 eV to none. For those each structure was given any symmetry that it had within 0.1 Å, and stretched to those datasets' lattice, which was relaxed at 800 eV. r²SCAN+rVV10, PBEsol and RPBE gave single points at those structures on the coarse mesh, stretched to each one's own lattice (for r²SCAN+rVV10 only to first order, by the pressure), and take r²SCAN's correction for the mesh and its force constants. Each relaxed its own gases and elements.", "search": "Each potential relaxed the guest from starts all over the crystal and within 2.8 Å of each vacancy, and shook the lowest forms. Forms with a neighbour of another element in the vacancy, and the guest at that neighbour's site, were also sought. r²SCAN screened the unlike low ones by single points, and relaxed the likeliest. A lower form can be missed, and the guest meets no other defect or guest. Twenty random cases were searched again, harder and from another seed but with the same potentials. They gave no lower interstitial, and one trap that was 0.04 eV lower. ", "definitions": "A solution energy is that of putting one guest atom in the crystal, in the lowest form found, and is positive where that costs energy. It's static unless it has the zero-point energies, of the guest and the gas alone. At a vacancy the guest may take the empty site or lie beside it, and the removed atom joins its own pure element (diamond; body-centred cubic Ta), so those energies are lower in a crystal that is poor in that element, and the sites are not for one equilibrium. A binding energy is that gained when an interstitial guest meets a vacancy that is already there. A solubility is the guests per host atom in equilibrium with 1 bar of each named gas, for an ideal gas and guests that don't meet. Above about −2 it only says how far the guest's activity must fall for the solution to be dilute, and any compound that the guest forms with the host would cap it. Values at a temperature count the guest's own harmonic vibrations and its equivalent places, but not the host's vibrations, expansion, melting or changes of phase, which can be worth a decade or two. A relaxation volume is the defect's swelling of the crystal at a fixed shape: the rise in the cell's pressure times its volume, over the bulk modulus for an even scaling of the perfect crystal. A free crystal's can differ much where the crystal is anisotropic or its atoms shift under pressure, and a small one even in sign. The strain energy is roughly what the even swelling would release, and hasn't been taken off.", "known_errors": "We found no sound measurement for this sort of guest and host, so these values are unchecked. In tests, a still finer mesh moved solution and binding energies by up to 0.07 eV (6%) in eight cases, harder datasets at 600 eV by up to 0.04 eV (1%) in six, and a self-consistent density moved five solution energies by up to 0.03 eV (1%). Seventeen metals' vacancies were within 3% of a second program's. The fine mesh's own correction can be 0.6 eV (20 to 60%), so the other methods, which borrow it, aren't wholly independent. The cell's size wasn't tested. Relaxation volumes come from the coarse mesh, and were up to 12% off for five interstitials, and probably about 20% for copper's vacancy, though one doubtful test gave 50%.", "host": {"name": "TaC", "structure": "rock salt", "space_group": "Fm-3m (225)", "r²SCAN lattice constants, Å": [4.467, 4.467, 4.467], "r²SCAN bulk modulus, under a uniform stretch with no relaxation, GPa": 339, "supercell": "128 sites, about 13 Å or more from their images", "formation energy, eV per atom": {"r²SCAN": -0.72, "r²SCAN+rVV10": -0.72, "PBEsol": -0.67, "RPBE": -0.64}, "r²SCAN mean Bader charges, e": {"Ta": 1.94, "C": -1.94}}, "forms": {"as an interstitial": {"solution energy, eV": {"from H₂ gas": {"static": {"r²SCAN": 2.16, "r²SCAN+rVV10": 2.14, "PBEsol": 2.04, "RPBE": 2.27}, "with zero-point energies": {"r²SCAN": 2.31, "r²SCAN+rVV10": 2.3, "PBEsol": 2.2, "RPBE": 2.43}}}, "agreement": "r²SCAN, r²SCAN+rVV10, PBEsol and RPBE put the static solution energy from H₂ gas from 2.04 to 2.27 eV, a spread of 11% of r²SCAN's value.", "log₁₀ of the solubility in this form": {"under H₂": {"100 °C": {"r²SCAN": -33.5, "r²SCAN+rVV10": -33.2, "PBEsol": -32.0, "RPBE": -35.0}, "400 °C": {"r²SCAN": -19.9, "r²SCAN+rVV10": -19.8, "PBEsol": -19.1, "RPBE": -20.8}, "800 °C": {"r²SCAN": -13.7, "r²SCAN+rVV10": -13.6, "PBEsol": -13.1, "RPBE": -14.2}}}, "r²SCAN's lowest form": {"form": "The guest lies 1.07 Å from the nearest site, which is one of C.", "guest's nearest atoms' distances, Å": {"C": [1.13]}, "guest's Bader charge, e": -0.22, "guest's Bader volume, Å³": 2.6, "quanta of the guest's vibrations, meV": [141, 141, 300], "relaxation volume, Å³": 3.4, "strain energy of the fixed cell, eV": 0.01, "atoms around the guest (x y z from it, Å)": "C -0.65 -0.65 -0.65; Ta -0.66 -0.66 1.77; Ta -0.66 1.77 -0.66; Ta 1.77 -0.66 -0.66; C -0.62 1.61 1.61; C 1.61 -0.62 1.61; C 1.61 1.61 -0.62; Ta 1.60 1.60 1.60; Ta -2.90 -0.62 -0.62; Ta -0.62 -2.90 -0.62; Ta -0.62 -0.62 -2.90; C 1.62 -2.86 -0.62; C -2.86 1.62 -0.62; C 1.62 -0.62 -2.86; C -0.62 1.62 -2.86; C -2.86 -0.62 1.62; C -0.62 -2.86 1.62"}}, "at the C vacancy": {"lone vacancy's formation energy, eV": {"r²SCAN": 0.55, "r²SCAN+rVV10": 0.61, "PBEsol": 0.39, "RPBE": 0.38}, "solution energy, with the making of the vacancy, eV": {"from H₂ gas": {"static": {"r²SCAN": 0.72, "r²SCAN+rVV10": 0.72, "PBEsol": 0.29, "RPBE": 0.67}, "with zero-point energies": {"r²SCAN": 0.69, "r²SCAN+rVV10": 0.69, "PBEsol": 0.27, "RPBE": 0.64}}}, "binding energy, eV": {"static": {"r²SCAN": 1.98, "r²SCAN+rVV10": 2.03, "PBEsol": 2.14, "RPBE": 1.98}, "with zero-point energies": {"r²SCAN": 2.17, "r²SCAN+rVV10": 2.22, "PBEsol": 2.32, "RPBE": 2.16}}, "agreement": "r²SCAN, r²SCAN+rVV10, PBEsol and RPBE put the static binding energy from 1.98 to 2.14 eV, a spread of 8% of r²SCAN's value.", "log₁₀ of the vacancies per host atom that would trap half of the guests": {"100 °C": {"r²SCAN": -28.8, "r²SCAN+rVV10": -29.5, "PBEsol": -30.9, "RPBE": -28.7}, "400 °C": {"r²SCAN": -16.0, "r²SCAN+rVV10": -16.4, "PBEsol": -17.2, "RPBE": -16.0}, "800 °C": {"r²SCAN": -10.2, "r²SCAN+rVV10": -10.4, "PBEsol": -10.9, "RPBE": -10.1}}, "in r²SCAN": {"form": "The guest is on a site of C, 0.0 Å from its centre.", "guest's nearest atoms' distances, Å": {"Ta": [2.31, 2.31, 2.31, 2.31, 2.31, 2.31]}, "guest's Bader charge, e": -0.71, "guest's Bader volume, Å³": 6.2, "quanta of the guest's vibrations, meV": [71, 71, 71], "relaxation volume, Å³": -1.4, "strain energy of the fixed cell, eV": 0.0, "atoms around the guest (x y z from it, Å)": "Ta -2.31 0.00 0.00; Ta 0.00 -2.31 0.00; Ta 0.00 0.00 2.31; Ta 0.00 0.00 -2.31; Ta 0.00 2.31 0.00; Ta 2.31 0.00 0.00; C 0.00 2.23 2.23; C 0.00 -2.23 -2.23; C 2.23 0.00 2.23; C 2.23 -2.23 0.00; C -2.23 0.00 -2.23; C -2.23 2.23 0.00; C 2.23 2.23 0.00; C 2.23 0.00 -2.23; C 0.00 2.23 -2.23; C -2.23 -2.23 0.00; C -2.23 0.00 2.23; C 0.00 -2.23 2.23"}}, "at the Ta vacancy": {"lone vacancy's formation energy, eV": {"r²SCAN": 3.35, "r²SCAN+rVV10": 3.57, "PBEsol": 4.13, "RPBE": 3.33}, "solution energy, with the making of the vacancy, eV": {"from H₂ gas": {"static": {"r²SCAN": 3.69, "r²SCAN+rVV10": 3.86, "PBEsol": 4.28, "RPBE": 3.8}, "with zero-point energies": {"r²SCAN": 3.81, "r²SCAN+rVV10": 3.97, "PBEsol": 4.4, "RPBE": 3.92}}}, "binding energy, eV": {"static": {"r²SCAN": 1.82, "r²SCAN+rVV10": 1.85, "PBEsol": 1.89, "RPBE": 1.8}, "with zero-point energies": {"r²SCAN": 1.86, "r²SCAN+rVV10": 1.89, "PBEsol": 1.93, "RPBE": 1.84}}, "agreement": "r²SCAN, r²SCAN+rVV10, PBEsol and RPBE put the static binding energy from 1.80 to 1.89 eV, a spread of 5% of r²SCAN's value.", "log₁₀ of the vacancies per host atom that would trap half of the guests": {"100 °C": {"r²SCAN": -25.4, "r²SCAN+rVV10": -25.8, "PBEsol": -26.3, "RPBE": -25.1}, "400 °C": {"r²SCAN": -14.3, "r²SCAN+rVV10": -14.6, "PBEsol": -14.9, "RPBE": -14.2}, "800 °C": {"r²SCAN": -9.2, "r²SCAN+rVV10": -9.4, "PBEsol": -9.6, "RPBE": -9.2}}, "in r²SCAN": {"form": "The guest lies 1.09 Å from the nearest site, which is one of C. Site with no atom of its own within 0.7 Å: Ta (1.1 Å from the guest).", "guest's nearest atoms' distances, Å": {"C": [1.1]}, "guest's Bader charge, e": 0.1, "guest's Bader volume, Å³": 3.4, "quanta of the guest's vibrations, meV": [69, 69, 356], "relaxation volume, Å³": -1.1, "strain energy of the fixed cell, eV": 0.0, "atoms around the guest (x y z from it, Å)": "C -1.10 0.00 0.00; Ta -1.04 0.00 -2.30; Ta -1.04 2.30 0.00; Ta -1.04 -2.30 0.00; Ta -1.04 0.00 2.30; C 1.14 2.28 0.00; C 1.14 0.00 -2.28; C 1.14 0.00 2.28; C 1.14 -2.28 0.00; Ta 1.14 2.18 2.18; Ta 1.14 -2.18 -2.18; Ta 1.14 2.18 -2.18; Ta 1.14 -2.18 2.18; Ta -3.33 0.00 0.00; C -1.09 2.24 -2.24; C -1.09 -2.24 2.24; C -1.09 2.24 2.24; C -1.09 -2.24 -2.24; C 3.43 0.00 0.00"}}}, "run_times": ["a perfect crystal, relaxed in r²SCAN in VASP, 4 runs (1 to 2 atoms): 60 to 200 s each on 32 vCPUs (AMD EPYC).", "a perfect crystal, relaxed in PBEsol in VASP, 3 runs (1 to 2 atoms): 45 to 65 s each on 32 vCPUs (AMD EPYC, Intel Xeon).", "a perfect crystal, relaxed in RPBE in VASP, 3 runs (1 to 2 atoms): 35 to 79 s each on 32 vCPUs (AMD EPYC, Intel Xeon).", "a perfect crystal, relaxed in r²SCAN+rVV10 in VASP, 3 runs (1 to 2 atoms): 43 to 73 s each on 32 vCPUs (AMD EPYC).", "a reference gas, relaxed in r²SCAN in VASP, with its vibrations (2 atoms): 197 s on 16 vCPUs (AMD EPYC).", "a reference gas, relaxed in PBEsol in VASP, with its vibrations (2 atoms): 195 s on 16 vCPUs (AMD EPYC).", "a reference gas, relaxed in RPBE in VASP, with its vibrations (2 atoms): 90 s on 16 vCPUs (AMD EPYC).", "a reference gas, relaxed in r²SCAN+rVV10 in VASP, with its vibrations (2 atoms): 550 s on 16 vCPUs (AMD EPYC).", "single points in r²SCAN and r²SCAN+rVV10 in VASP, with Bader charges by critic2, and r²SCAN's levels on the fine mesh, 7 runs (127 to 129 atoms): 2,503 to 4,672 s each on 32 vCPUs (AMD EPYC, Intel Xeon).", "a PBEsol single point in VASP, on the coarse mesh, 7 runs (127 to 129 atoms): 712 to 1,152 s each on 16 vCPUs (AMD EPYC, Intel Xeon).", "a RPBE single point in VASP, on the coarse mesh, 7 runs (127 to 129 atoms): 878 to 1,470 s each on 16 vCPUs (AMD EPYC, Intel Xeon).", "a search for forms and paths with the learned potential PET-OMat-S 1.0, which only proposes structures (129 atoms): 864 s on 8 vCPUs (AMD EPYC).", "a search for forms and paths with the learned potential PET-MAD-S 1.6, which only proposes structures (129 atoms): 1,910 s on 8 vCPUs (AMD EPYC).", "the choice of the next runs, with any further paths from the learned potential PET-OMat-S 1.0, 3 runs: 2 s each on 4 vCPUs (AMD EPYC, Intel Xeon).", "a r²SCAN single point in VASP, to screen a proposed structure, 13 runs (127 to 129 atoms): 557 to 1,346 s each on 16 vCPUs (AMD EPYC, Intel Xeon).", "a r²SCAN relaxation in VASP, with the guest's force constants, 4 runs (128 to 129 atoms): 1,978 to 3,833 s each on 32 vCPUs (AMD EPYC, Intel Xeon).", "a r²SCAN search for a saddle in VASP, with the guest's force constants and a descent to its ends, 2 runs (129 atoms): 2,869 to 4,602 s each on 32 vCPUs (AMD EPYC, Intel Xeon).", "PBEsol single points in VASP, with and without spin, 4 runs (128 to 129 atoms): 1,685 to 2,203 s each on 16 vCPUs (AMD EPYC, Intel Xeon).", "a search for single sites' forms with the learned potential PET-MAD-S 1.6, which only proposes structures, 2 runs (127 atoms): 612 to 637 s each on 4 vCPUs (AMD EPYC).", "a search for single sites' forms with the learned potential PET-OMat-S 1.0, which only proposes structures, 2 runs (127 atoms): 419 to 481 s each on 4 vCPUs (AMD EPYC).", "a r²SCAN relaxation in VASP, 2 runs (127 atoms): 1,530 to 2,041 s each on 32 vCPUs (AMD EPYC, Intel Xeon).", "a search for the guest's forms at a vacancy with the learned potential PET-OMat-S 1.0, which only proposes structures, 4 runs (128 atoms): 132 to 207 s each on 8 vCPUs (AMD EPYC, Intel Xeon).", "a search for the guest's forms at a vacancy with the learned potential PET-MAD-S 1.6, which only proposes structures, 2 runs (128 atoms): 177 to 218 s each on 8 vCPUs (AMD EPYC)."]}